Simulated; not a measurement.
{"series": "Selective deposition: MoO₂Cl₂ [dichlorodioxomolybdenum] on a layer of each inhibitor on bare Pt(111)", "what_changes": "the inhibitor", "about": "These values are gathered from the members' own records, and the series may have further members that aren't given here. A pair of members is compared in the methods that have both. The methods disagree on it if two put it in opposite orders, each by more than any stated margin, and it's otherwise too close to tell if one is within that margin. Signs are counted likewise. A percentage is null where the mean size is within the margin. Agreement between methods doesn't show that they're right.", "quantities": [{"quantity": "the whole precursor's adsorption energy on the full layer, in eV", "methods_and_checks": ["Plane-wave PAW DFT on slabs in the DFT code. Learned potentials proposed the structures, r²SCAN+rVV10 converged them, and any other method is a single point on those. Energies have no zero-point terms. Each member has the fastest of its searched reactions, by transition-state theory at 250 °C and 10 Pa, so the sort can change along the series. A product can fall back until its by-product leaves, or until a further step uses it up, which is assumed to take a second. An H atom that splits off an arriving molecule on a metal is assumed not to return. The layer is one packing in a small periodic cell, on an ideal slab, and a missing molecule repeats in every cell. A real layer has a range of gaps, and boundaries and dirt, and can spread aside to make room. A co-reactant can also change it, as by hydrolysing a silane's remaining ligands. So these numbers don't say whether a real film grows. No barrier in a layer has been checked against a measurement. Forty cases on layers were searched again, from another seed and with twice the effort. In r²SCAN+rVV10, 76 bound states moved by 0.06 eV on average (5% of the binding), and three were lower by 0.2 to 0.9 eV. 126 reactions' tops moved by 0.15 eV (13% of their mean distance from the gas's level): 12 were lower by 0.2 to 1.3 eV, and 14 higher by 0.2 to 1.0. So the fastest rate at 250 °C moved over a hundredfold on 17 of 75 faces. Both searches share their potentials and their rules for sites, and can miss the same path. These are calculated steps on ideal slabs, and no forecast of whether or where a film grows, even where the methods agree. A rule that we built on such steps called 22 of 50 published cases of selective deposition rightly (44%), where always saying “no selectivity” gets 25."], "members": [{"member": "AcOH [acetic acid]", "r²SCAN+rVV10": -0.61, "rev-vdW-DF2": -0.51, "optB88-vdW": -0.64}, {"member": "BuPO₃H₂ [butylphosphonic acid]", "r²SCAN+rVV10": -0.78, "rev-vdW-DF2": -0.56, "optB88-vdW": -0.73}, {"member": "Hacac [acetylacetone (enol)]", "r²SCAN+rVV10": -0.77, "rev-vdW-DF2": -0.61, "optB88-vdW": -0.79}, {"member": "Si(nPr)(OMe)₃ [trimethoxy(propyl)silane]", "r²SCAN+rVV10": -0.59, "rev-vdW-DF2": -0.44, "optB88-vdW": -0.62}, {"member": "SiMe₂(NMe₂)₂ [bis(dimethylamino)dimethylsilane]", "r²SCAN+rVV10": -1.69, "rev-vdW-DF2": -1.28, "optB88-vdW": -1.38}, {"member": "SiMe₃(NMe₂) [(dimethylamino)trimethylsilane]", "r²SCAN+rVV10": -0.65, "rev-vdW-DF2": -0.53, "optB88-vdW": -0.73}, {"member": "aniline", "r²SCAN+rVV10": -1.49, "rev-vdW-DF2": -1.1, "optB88-vdW": -1.27}, {"member": "butanal", "r²SCAN+rVV10": -0.41, "rev-vdW-DF2": -0.34, "optB88-vdW": -0.49}, {"member": "hexyne [3-hexyne]", "r²SCAN+rVV10": -0.73, "rev-vdW-DF2": -0.64, "optB88-vdW": -0.83}, {"member": "pyridine", "note": "It's held by a transfer of charge, with no bond, and so this depends on its coverage.", "r²SCAN+rVV10": -0.97, "rev-vdW-DF2": -0.83, "optB88-vdW": -1.05}]}, {"quantity": "the energy of the fastest reaction's top on the full layer, from the reactants, in eV"}, {"quantity": "the whole precursor's adsorption energy on the layer with one molecule missing, in eV", "methods_and_checks": ["Plane-wave PAW DFT on slabs in the DFT code. Learned potentials proposed the structures, r²SCAN+rVV10 converged them, and any other method is a single point on those. Energies have no zero-point terms. Each member has the fastest of its searched reactions, by transition-state theory at 250 °C and 10 Pa, so the sort can change along the series. A product can fall back until its by-product leaves, or until a further step uses it up, which is assumed to take a second. An H atom that splits off an arriving molecule on a metal is assumed not to return. The layer is one packing in a small periodic cell, on an ideal slab, and a missing molecule repeats in every cell. A real layer has a range of gaps, and boundaries and dirt, and can spread aside to make room. A co-reactant can also change it, as by hydrolysing a silane's remaining ligands. So these numbers don't say whether a real film grows. No barrier in a layer has been checked against a measurement. Forty cases on layers were searched again, from another seed and with twice the effort. In r²SCAN+rVV10, 76 bound states moved by 0.06 eV on average (5% of the binding), and three were lower by 0.2 to 0.9 eV. 126 reactions' tops moved by 0.15 eV (13% of their mean distance from the gas's level): 12 were lower by 0.2 to 1.3 eV, and 14 higher by 0.2 to 1.0. So the fastest rate at 250 °C moved over a hundredfold on 17 of 75 faces. Both searches share their potentials and their rules for sites, and can miss the same path. These are calculated steps on ideal slabs, and no forecast of whether or where a film grows, even where the methods agree. A rule that we built on such steps called 22 of 50 published cases of selective deposition rightly (44%), where always saying “no selectivity” gets 25."], "members": [{"member": "AcOH [acetic acid]", "r²SCAN+rVV10": -0.75, "rev-vdW-DF2": -0.59, "optB88-vdW": -0.81}, {"member": "BuPO₃H₂ [butylphosphonic acid]", "r²SCAN+rVV10": -1.79, "rev-vdW-DF2": -1.45, "optB88-vdW": -1.83}, {"member": "Hacac [acetylacetone (enol)]", "r²SCAN+rVV10": -1.93, "rev-vdW-DF2": -1.5, "optB88-vdW": -1.6}, {"member": "Si(nPr)(OMe)₃ [trimethoxy(propyl)silane]", "r²SCAN+rVV10": -2.02, "rev-vdW-DF2": -1.5, "optB88-vdW": -1.56}, {"member": "SiMe₂(NMe₂)₂ [bis(dimethylamino)dimethylsilane]", "r²SCAN+rVV10": -1.61, "rev-vdW-DF2": -1.09, "optB88-vdW": -1.1}, {"member": "SiMe₃(NMe₂) [(dimethylamino)trimethylsilane]", "r²SCAN+rVV10": -1.64, "rev-vdW-DF2": -1.15, "optB88-vdW": -1.18}, {"member": "aniline", "r²SCAN+rVV10": -2.08, "rev-vdW-DF2": -1.63, "optB88-vdW": -1.75}, {"member": "butanal", "note": "It binds more strongly beyond a barrier to its entry.", "r²SCAN+rVV10": -0.7, "rev-vdW-DF2": -0.31, "optB88-vdW": -0.54}, {"member": "hexyne [3-hexyne]", "r²SCAN+rVV10": -1.54, "rev-vdW-DF2": -1.12, "optB88-vdW": -1.22}, {"member": "pyridine", "r²SCAN+rVV10": -1.69, "rev-vdW-DF2": -1.2, "optB88-vdW": -1.4}]}, {"quantity": "the energy of the fastest reaction's top on the layer with one molecule missing, from the reactants, in eV"}]}